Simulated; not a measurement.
{"material": "I4₁/a NbO₂(101) on Aea2 Si₂CN₄(100)", "family": "junctions of semiconductors and insulators", "design": {"substrate": "Si2CN4", "film": "NbO2", "fit": 1}, "method": "One abrupt interface between two stoichiometric slabs in vacuum, at 0 K, with the film strained to the substrate. Indices are on the axes of each space group's standard setting. Each crystal was relaxed beforehand in r²SCAN+rVV10 in VASP. The learned potential PET-MAD ranked its faces and endings, and with D3 chose the arrangement, and but for magnetic metals and some other magnets set the film's thinning and inner displacements and each slab's far face, which DFT holds as they are. r²SCAN+rVV10 in our DFT code (PAW, 480 eV, dipole correction) relaxed up to 6 Å on each side of the interface, and the same atoms of each slab alone, for up to three pairs of endings. The values are those of the pair with the highest work of separation less the cost of its two cuts, which is the potential's less what the bare slabs gain in DFT. Band edges are those of the unstrained bulk crystals in HSE06, plus any spin–orbit shift from r²SCAN in VASP, lined up by the atoms' potentials in each slab's middle, and followed to the interface along any field there.", "check_against_measurements": {"summary": "The valence offsets were compared with published measurements on 103 pairs, whatever face was measured, and the conduction offsets on 40, many of them derived from measured gaps. They were 0.91 and 0.93 eV off (root mean square). Half of the valence offsets were within 0.38 eV, but 19 missed by over 1 eV, and the worst by 3.9 eV. Sorted afterwards, those with a face that is said to be made neutral by a partly filled plane, or with a warning of a field, did no better than predicting no change, and those with a gap of over 6 eV were about 1.2 eV off. The work and the dipole are unchecked. About a fifth of the library was added after this comparison: most of its magnets, ordered alloys and semimetals, every crystal of over 24 atoms, and those with Pr, Nd or a noble gas.", "properties": {"valence offset": {"bar": "missed, with a mean error in a change of 0.92 eV, against a bar of 0.35 and 1.76 for predicting no change", "least_change_taken_as_resolved": "0.95 eV"}, "conduction offset": {"bar": "missed, with a mean error in a change of 0.70 eV, against a bar of 0.35 and 1.42 for predicting no change", "least_change_taken_as_resolved": "0.95 eV"}}}, "known_limit": "Our DFT code often warns that a k-mesh, which is shifted off Γ, lacks the crystal's symmetry. For 107 bulk crystals with that warning, the HSE06 gaps were within 0.1 eV of VASP's. Its effect on the slabs is untested.", "warnings": ["Only those faces of NbO₂ that have small cells were tried, so it may have one of lower energy.", "Nothing tests how far the two crystals would react in time, or whether this interface could be grown. Other faces, endings or oxygen contents can give very different values."], "caution": "Some of these results are doubtful; see the notes after them.", "substrate": {"formula": "Si2CN4", "space_group": "Aea2", "lattice_lengths_A": [5.447, 13.937, 4.835], "face": "(100)", "cells_in_the_ending": 1, "outer_planes_before_relaxing": "SiN, CN₂ at 0.7 Å, SiN at 1.3 Å, SiN at 2.8 Å", "on_the_relaxed_bare_face": "each element's outermost atom lies at a depth of 0.0 Å for N, 0.4 Å for C and 0.5 Å for Si", "hse06_gap_eV": 5.77, "r2scan_rvv10_gap_without_spin_orbit_coupling_eV": 4.9, "spin_orbit_coupling_included": false, "bare_ionisation_energy_eV": 7.69, "bare_electron_affinity_eV": 1.92}, "film": {"formula": "NbO2", "space_group": "I4_1/a", "lattice_lengths_A": [13.685, 13.685, 5.986], "face": "(101)", "cells_in_the_ending": 1, "outer_planes_before_relaxing": "O₂, Nb₂O₄ at 0.8 Å, Nb₂ at 1.0 Å, O₄ at 1.5 Å (the cut goes through a plane of O₃, and leaves it partly filled, with O₂)", "on_the_relaxed_bare_face": "each element's outermost atom lies at a depth of 0.0 Å for O and 1.1 Å for Nb", "note": "The lattice lengths are the unstrained crystal's, and the bare levels the strained film's.", "hse06_gap_eV": 1.52, "r2scan_rvv10_gap_without_spin_orbit_coupling_eV": 0.72, "spin_orbit_coupling_included": true, "bare_ionisation_energy_eV": 4.98, "bare_electron_affinity_eV": 3.46}, "fit": "1 cell of NbO₂(101) on 3 of Si₂CN₄(100), with [11-1] along [01-3], in 101.1 Å² and 387 atoms; the film is strained by +1.8% and −2.9% in the plane and +1.0% along its normal", "values": {"valence_offset_eV": 0.82, "conduction_offset_eV": -3.43, "work_of_separation_J_per_m2": 1.46, "shortest_distance_across_A": 1.66, "interface_dipole_eV": -1.88, "alignment": "straddling (type I), with the lower conduction edge in NbO₂ and the higher valence edge in NbO₂"}, "standard_errors": {}, "definitions": {"valence_offset_eV": "The film's valence edge less the substrate's.", "conduction_offset_eV": "The film's conduction edge less the substrate's.", "work_of_separation_J_per_m2": "The energy to part the interface into two relaxed slabs, with the film still strained.", "shortest_distance_across_A": "The shortest distance between an atom of the substrate and one of the film.", "interface_dipole_eV": "How far joining raises the film's levels against the substrate's, from where a common vacuum level puts them."}, "search": ["the learned potential PET-MAD, with D3's dispersion, relaxed 32 placings, and has a work of separation of 1.49 J/m² for this one", "Si₂CN₄ ends, before relaxing and in one cell of its face, in SiN, CN₂ at 0.7 Å, SiN at 1.3 Å, SiN at 2.8 Å", "NbO₂ ends, before relaxing and in one cell of its face, in O₂, Nb₂O₄ at 0.8 Å, Nb₂ at 1.0 Å, O₄ at 1.5 Å (the cut goes through a plane of O₃, and leaves it partly filled, with O₂)"], "other_endings": [], "bonding": "shortest distance across 1.66 Å (O–Si, the film's atom first); contacts within 1.17 times their covalent radii and 0.7 Å of both atoms' shortest: O–Si 1.0 per nm² at 1.66 Å, Nb–N 4.0 per nm² at 2.08–2.19 Å, Nb–Si 2.0 per nm² at 2.48–2.62 Å", "structure": {"cell_A": [[7.253, 6.968, 0.0], [-7.253, 6.968, 0.0], [0.0, 0.0, 60.48]], "symbols": "N Si N C N Si N N Si N C N Si N N Si N C N Si N N Si N C N Si N N Si N C N Si N N Si N C N Si N N Si N C N Si N N Si N C N Si N N Si N C N Si N N Si N C N Si N N Si N C N Si N N Si N C N Si N N Si N C N Si N N Si N C N Si N N Si N C N Si N N Si N C N Si N N Si N C N Si N N Si N C N Si N N Si N C N Si N N Si N C N Si N N Si N C N Si N O O Nb O O O O Nb Nb Nb O O O O Nb O O O O Nb Nb Nb O O O O Nb Nb Nb O O O O Nb O O O O Nb Nb Nb O O O O Nb O O O O Nb O O O O Nb Nb Nb O O O O Nb O O O O Nb Nb Nb O O O O Nb Nb Nb O O O O Nb O O O O Nb Nb Nb O O O O Nb O O O O Nb O O O O Nb Nb Nb O O O O Nb O O O O Nb Nb Nb O O O O Nb Nb Nb O O O O Nb O O O O Nb Nb Nb O O O O Nb O O O O Nb O O O O Nb Nb Nb O O O O Nb O O O O Nb Nb Nb O O O O Nb Nb Nb O O O O Nb O O O O Nb Nb Nb O O O O Nb O O O O Nb O O O O Nb Nb Nb O O O O Nb O O O O Nb Nb Nb O O O O Nb Nb Nb O O O O Nb O O O O Nb Nb Nb O O O O Nb O O", "substrate_atoms": 147, "positions_from_the_learned_potential_A": [[1.68, 9.65, 6.92], [0.19, 9.3, 7.42], [-0.53, 7.8, 7.35], [-0.29, 6.6, 7.38], [-4.99, 5.42, 7.41], [2.4, 10.76, 7.94], [-0.75, 10.46, 8.22], [1.68, 10.71, 9.56], [0.0, 11.07, 9.67], [-0.27, 12.73, 9.86], [2.2, 6.93, 10.16], [2.19, 8.1, 10.44], [2.42, 9.76, 10.78], [-0.75, 10.16, 10.94], [1.68, 10.14, 12.29], [0.01, 9.78, 12.45], [-0.27, 8.16, 12.83], [-0.24, 6.97, 12.97], [-5.11, 5.77, 13.11], [2.42, 11.12, 13.5], [-0.74, 10.77, 13.65], [1.68, 10.77, 15.02], [0.01, 11.12, 15.17], [-0.27, 12.74, 15.56], [2.18, 6.97, 15.7], [2.14, 8.16, 15.84], [2.42, 9.78, 16.22], [-0.74, 10.14, 16.38], [1.68, 10.14, 17.74], [0.01, 9.78, 17.89], [-0.27, 8.16, 18.28], [-0.24, 6.97, 18.42], [-5.11, 5.77, 18.56], [2.42, 11.12, 18.95], [-0.74, 10.77, 19.1], [1.68, 10.74, 20.45], [0.01, 11.08, 20.63], [-0.25, 12.68, 21.07], [2.2, 6.89, 21.08], [2.21, 8.09, 21.05], [2.43, 9.68, 21.57], [-0.74, 10.09, 21.84], [1.68, 9.92, 23.11], [0.03, 9.53, 23.28], [-0.21, 7.86, 23.36], [-0.23, 6.71, 23.69], [-4.74, 5.55, 23.86], [2.45, 10.87, 24.33], [-0.68, 10.26, 24.74], [-3.15, 9.65, 6.92], [-4.64, 9.3, 7.42], [-5.37, 7.8, 7.35], [-5.12, 6.6, 7.38], [4.68, 5.42, 7.41], [-2.44, 10.76, 7.94], [1.66, 3.5, 8.22], [-3.16, 10.71, 9.56], [2.42, 4.1, 9.67], [2.15, 5.76, 9.86], [-2.63, 6.93, 10.16], [-2.65, 8.1, 10.44], [-2.41, 9.76, 10.78], [1.67, 3.19, 10.94], [-3.15, 10.14, 12.29], [2.42, 2.82, 12.45], [-5.11, 8.16, 12.83], [-5.08, 6.97, 12.97], [4.56, 5.77, 13.11], [-2.41, 11.12, 13.5], [1.68, 3.8, 13.65], [-3.15, 10.77, 15.02], [2.42, 4.15, 15.17], [2.14, 5.77, 15.56], [-2.66, 6.97, 15.7], [-2.69, 8.16, 15.84], [-2.41, 9.78, 16.22], [1.68, 3.17, 16.38], [-3.15, 10.14, 17.74], [2.42, 2.82, 17.89], [-5.11, 8.16, 18.28], [-5.08, 6.97, 18.42], [4.56, 5.77, 18.56], [-2.41, 11.12, 18.95], [1.68, 3.8, 19.1], [-3.15, 10.76, 20.46], [2.42, 4.09, 20.63], [2.13, 5.69, 21.13], [-2.64, 6.93, 21.1], [-2.66, 8.13, 21.15], [-2.41, 9.73, 21.61], [1.68, 3.06, 21.8], [-3.14, 10.04, 23.14], [2.43, 2.65, 23.32], [-4.96, 7.93, 23.57], [-4.85, 6.74, 23.73], [5.24, 5.62, 23.85], [-2.34, 11.01, 24.33], [1.65, 3.52, 24.55], [-0.73, 2.68, 6.92], [-2.22, 2.33, 7.42], [4.3, 7.8, 7.35], [4.55, 6.6, 7.38], [-0.15, 5.42, 7.41], [-0.02, 3.79, 7.94], [-3.17, 3.5, 8.22], [-0.74, 3.74, 9.56], [-2.42, 4.1, 9.67], [-2.69, 5.76, 9.86], [7.04, 6.93, 10.16], [-0.23, 1.13, 10.44], [0.0, 2.79, 10.78], [-3.16, 3.19, 10.94], [-0.74, 3.17, 12.29], [-2.41, 2.82, 12.45], [4.56, 8.16, 12.83], [4.59, 6.97, 12.97], [-0.27, 5.77, 13.11], [0.01, 4.15, 13.5], [-3.15, 3.8, 13.65], [-0.74, 3.8, 15.02], [-2.41, 4.15, 15.17], [-2.69, 5.77, 15.56], [7.01, 6.97, 15.7], [-0.27, 1.2, 15.84], [0.01, 2.82, 16.22], [-3.15, 3.17, 16.38], [-0.74, 3.17, 17.74], [-2.41, 2.82, 17.89], [4.56, 8.16, 18.28], [4.59, 6.97, 18.42], [-0.27, 5.77, 18.56], [0.01, 4.15, 18.95], [-3.15, 3.8, 19.1], [-0.73, 3.79, 20.46], [-2.41, 4.12, 20.62], [-2.67, 5.73, 21.06], [7.03, 6.91, 21.06], [-0.26, 1.14, 21.06], [0.01, 2.72, 21.59], [-3.17, 3.11, 21.79], [-0.77, 2.95, 23.11], [-2.45, 2.62, 23.28], [4.58, 7.9, 23.43], [4.88, 6.76, 23.64], [-0.31, 5.55, 23.98], [0.02, 3.92, 24.27], [-3.2, 3.35, 24.65], [3.29, 6.82, 53.56], [-3.91, 6.92, 53.56], [-2.46, 6.94, 52.4], [1.32, 4.91, 52.73], [1.36, 1.87, 52.73], [1.32, 11.88, 52.78], [1.3, 8.83, 52.75], [4.82, 6.9, 52.47], [-5.75, 6.87, 52.55], [1.49, 6.86, 52.53], [-1.09, 10.36, 52.08], [-1.07, 3.4, 52.11], [6.76, 6.9, 52.34], [-0.53, 6.88, 52.3], [0.74, 3.37, 51.74], [4.38, 5.34, 51.41], [4.3, 8.5, 51.53], [-2.9, 5.36, 51.43], [-2.92, 8.47, 51.36], [0.74, 10.36, 51.78], [-2.88, 3.44, 51.12], [-2.86, 10.4, 51.04], [-5.2, 6.81, 50.69], [2.08, 6.91, 50.66], [2.4, 10.39, 50.59], [2.4, 3.43, 50.53], [-7.16, 7.01, 50.2], [0.15, 6.72, 50.16], [3.99, 6.97, 50.02], [0.15, 1.93, 50.07], [0.15, 4.85, 50.05], [0.17, 8.98, 50.01], [0.14, 11.74, 50.01], [-3.34, 6.9, 49.85], [-2.0, 3.4, 49.4], [-2.07, 10.35, 49.23], [-1.6, 6.93, 49.03], [5.64, 6.85, 49.03], [3.29, 10.29, 48.76], [3.27, 3.63, 48.72], [-0.15, 10.35, 48.74], [3.28, 8.33, 48.61], [3.28, 5.55, 48.64], [-4.01, 8.42, 48.6], [-3.98, 5.39, 48.55], [-0.31, 3.39, 48.38], [0.86, 6.88, 48.18], [-6.42, 6.87, 48.16], [1.5, 3.4, 47.76], [1.48, 10.39, 47.7], [-4.59, 6.94, 47.43], [-0.93, 4.95, 47.25], [-0.91, 1.84, 47.24], [-0.94, 11.75, 47.22], [-0.93, 8.93, 47.21], [2.51, 6.94, 47.11], [6.28, 6.68, 47.08], [-0.96, 7.02, 47.05], [-3.34, 10.38, 46.72], [-3.36, 3.38, 46.69], [4.41, 6.9, 46.53], [-2.91, 6.9, 46.37], [-1.55, 3.38, 46.07], [2.13, 5.36, 45.88], [2.12, 8.47, 45.85], [-5.12, 5.53, 45.82], [-5.14, 8.35, 45.82], [-1.71, 10.35, 45.7], [2.07, 10.59, 45.7], [2.06, 3.3, 45.68], [7.15, 6.87, 45.3], [-0.17, 6.87, 45.13], [0.19, 10.39, 45.16], [0.12, 3.43, 44.98], [5.2, 7.01, 44.6], [-2.06, 6.69, 44.58], [1.73, 6.92, 44.58], [5.15, 8.92, 44.46], [-2.12, 4.78, 44.46], [-2.11, 8.81, 44.43], [5.13, 4.95, 44.41], [-5.69, 6.93, 44.22], [2.92, 10.37, 43.91], [2.86, 3.39, 43.76], [-3.88, 6.9, 43.59], [3.35, 6.88, 43.55], [0.97, 10.26, 43.23], [0.99, 3.62, 43.19], [-2.5, 10.34, 43.17], [0.94, 8.35, 43.08], [0.96, 5.53, 43.06], [0.93, 1.5, 43.05], [0.93, 12.32, 43.02], [-2.65, 3.38, 42.85], [-1.46, 6.87, 42.57], [5.76, 6.89, 42.52], [-0.83, 3.4, 42.22], [-0.85, 10.39, 42.16], [-6.92, 6.94, 41.89], [-3.26, 4.95, 41.71], [4.01, 8.81, 41.7], [3.98, 4.78, 41.68], [-3.26, 8.93, 41.67], [0.18, 6.94, 41.57], [3.95, 6.68, 41.54], [-3.29, 7.02, 41.51], [1.58, 3.41, 41.18], [1.56, 10.35, 41.15], [2.08, 6.9, 40.99], [-5.24, 6.9, 40.83], [3.37, 10.34, 40.53], [-0.19, 5.36, 40.34], [-0.21, 8.47, 40.31], [-0.19, 12.5, 40.28], [-0.21, 1.39, 40.28], [3.21, 3.38, 40.17], [-0.26, 10.59, 40.17], [-0.27, 3.3, 40.14], [4.82, 6.87, 39.76], [-2.5, 6.87, 39.59], [-2.14, 10.39, 39.62], [-2.21, 3.43, 39.44], [2.87, 7.01, 39.06], [-4.39, 6.69, 39.04], [-0.6, 6.92, 39.04], [2.82, 8.92, 38.92], [-4.45, 4.78, 38.92], [-4.44, 8.81, 38.89], [2.8, 4.95, 38.87], [6.49, 6.93, 38.68], [0.59, 10.37, 38.37], [0.54, 3.39, 38.22], [-6.21, 6.9, 38.05], [1.02, 6.88, 38.02], [-1.36, 10.26, 37.69], [-1.34, 3.62, 37.65], [2.43, 3.37, 37.63], [-1.39, 8.35, 37.54], [-1.37, 5.53, 37.52], [-1.4, 1.5, 37.51], [-1.4, 12.32, 37.49], [2.28, 10.35, 37.31], [-3.79, 6.87, 37.03], [3.44, 6.89, 36.98], [-3.16, 3.4, 36.68], [-3.18, 10.39, 36.63], [5.25, 6.94, 36.35], [1.66, 11.92, 36.17], [1.68, 8.81, 36.16], [1.65, 4.78, 36.15], [1.66, 1.96, 36.13], [-2.15, 6.94, 36.03], [1.62, 6.68, 36.01], [-5.62, 7.02, 35.97], [-0.75, 3.41, 35.65], [-0.77, 10.35, 35.61], [-0.25, 6.9, 35.45], [6.94, 6.9, 35.29], [1.04, 10.34, 34.99], [-2.52, 5.36, 34.8], [-2.54, 8.47, 34.77], [4.73, 5.53, 34.75], [4.71, 8.35, 34.74], [0.88, 3.38, 34.63], [-2.58, 10.59, 34.63], [-2.6, 3.3, 34.6], [2.49, 6.87, 34.22], [-4.83, 6.87, 34.05], [2.78, 3.42, 34.09], [2.71, 10.4, 33.9], [0.54, 7.01, 33.52], [-6.72, 6.69, 33.5], [-2.93, 6.92, 33.5], [0.49, 8.92, 33.38], [0.47, 11.75, 33.38], [0.49, 1.84, 33.35], [0.47, 4.95, 33.33], [4.16, 6.93, 33.14], [-1.74, 10.37, 32.83], [-1.79, 3.39, 32.68], [5.97, 6.9, 32.51], [-1.31, 6.88, 32.48], [-3.69, 10.26, 32.15], [-3.67, 3.62, 32.12], [0.1, 3.37, 32.1], [-3.72, 8.35, 32.0], [-3.7, 5.53, 31.98], [3.52, 8.47, 31.97], [3.52, 5.35, 31.95], [-0.05, 10.35, 31.78], [-6.13, 6.9, 31.47], [1.07, 6.87, 31.44], [1.78, 10.4, 31.07], [1.75, 3.39, 31.06], [2.91, 6.93, 30.84], [-0.65, 11.95, 30.7], [-0.64, 8.81, 30.64], [-0.65, 4.75, 30.58], [-0.72, 1.96, 30.61], [-4.47, 6.93, 30.48], [-0.7, 6.66, 30.48], [6.45, 6.99, 30.46], [-3.05, 3.46, 30.16], [-3.03, 10.46, 30.12], [-2.49, 6.78, 29.82], [4.51, 6.82, 29.71], [-1.19, 10.34, 29.41], [-4.9, 5.54, 29.25], [-4.84, 8.25, 29.26], [2.32, 5.51, 29.2], [2.38, 8.35, 29.21], [-1.37, 3.31, 29.07], [2.43, 3.64, 29.08], [2.54, 10.25, 29.08], [-0.07, 6.86, 28.67], [-7.19, 6.94, 28.67], [0.52, 3.36, 28.51], [0.61, 10.44, 28.53], [-1.97, 6.96, 27.65], [5.38, 6.65, 27.99], [-5.61, 6.81, 27.52], [-1.94, 8.8, 28.3], [-1.71, 11.75, 27.73], [-1.8, 1.78, 27.66], [-1.81, 4.92, 27.81], [1.77, 6.95, 27.54], [3.33, 3.29, 27.25], [2.88, 10.51, 27.15], [3.57, 6.9, 27.12], [-3.75, 6.68, 27.13], [1.41, 3.38, 26.64], [0.78, 10.4, 26.33], [-2.45, 3.38, 26.65], [1.24, 1.43, 26.61], [0.91, 12.38, 26.53], [1.17, 8.48, 26.55], [1.24, 5.41, 26.67], [-1.96, 9.78, 26.43], [-1.67, 7.89, 26.02], [-0.63, 3.53, 25.75]], "relaxed_positions_A": [[1.68, 9.65, 6.92], [0.19, 9.3, 7.42], [-0.53, 7.8, 7.35], [-0.29, 6.6, 7.38], [-4.99, 5.42, 7.41], [2.4, 10.76, 7.94], [-0.75, 10.46, 8.22], [1.68, 10.71, 9.56], [0.0, 11.07, 9.67], [-0.27, 12.73, 9.86], [2.2, 6.93, 10.16], [2.19, 8.1, 10.44], [2.42, 9.76, 10.78], [-0.75, 10.16, 10.94], [1.68, 10.14, 12.29], [0.01, 9.78, 12.45], [-0.27, 8.16, 12.83], [-0.24, 6.97, 12.97], [-5.11, 5.77, 13.11], [2.42, 11.12, 13.5], [-0.74, 10.77, 13.65], [1.68, 10.77, 15.02], [0.01, 11.12, 15.17], [-0.27, 12.74, 15.56], [2.18, 6.97, 15.7], [2.14, 8.16, 15.84], [2.42, 9.78, 16.22], [-0.74, 10.14, 16.38], [1.68, 10.14, 17.74], [0.01, 9.78, 17.89], [-0.27, 8.16, 18.28], [-0.24, 6.97, 18.42], [-5.11, 5.77, 18.56], [2.42, 11.12, 18.95], [-0.74, 10.77, 19.1], [1.68, 10.74, 20.45], [0.0, 11.07, 20.64], [-0.29, 12.67, 21.07], [2.18, 6.89, 21.07], [2.2, 8.09, 20.99], [2.43, 9.67, 21.57], [-0.75, 10.09, 21.86], [1.68, 9.89, 23.1], [0.02, 9.52, 23.31], [-0.26, 7.85, 23.36], [-0.24, 6.69, 23.67], [-4.68, 5.51, 23.83], [2.45, 10.84, 24.35], [-0.67, 10.23, 24.81], [-3.15, 9.65, 6.92], [-4.64, 9.3, 7.42], [-5.37, 7.8, 7.35], [-5.12, 6.6, 7.38], [4.68, 5.42, 7.41], [-2.44, 10.76, 7.94], [1.66, 3.5, 8.22], [-3.16, 10.71, 9.56], [2.42, 4.1, 9.67], [2.15, 5.76, 9.86], [-2.63, 6.93, 10.16], [-2.65, 8.1, 10.44], [-2.41, 9.76, 10.78], [1.67, 3.19, 10.94], [-3.15, 10.14, 12.29], [2.42, 2.82, 12.45], [-5.11, 8.16, 12.83], [-5.08, 6.97, 12.97], [4.56, 5.77, 13.11], [-2.41, 11.12, 13.5], [1.68, 3.8, 13.65], [-3.15, 10.77, 15.02], [2.42, 4.15, 15.17], [2.14, 5.77, 15.56], [-2.66, 6.97, 15.7], [-2.69, 8.16, 15.84], [-2.41, 9.78, 16.22], [1.68, 3.17, 16.38], [-3.15, 10.14, 17.74], [2.42, 2.82, 17.89], [-5.11, 8.16, 18.28], [-5.08, 6.97, 18.42], [4.56, 5.77, 18.56], [-2.41, 11.12, 18.95], [1.68, 3.8, 19.1], [-3.15, 10.76, 20.46], [2.42, 4.09, 20.64], [2.11, 5.68, 21.13], [-2.64, 6.92, 21.08], [-2.65, 8.12, 21.1], [-2.4, 9.71, 21.6], [1.68, 3.03, 21.79], [-3.14, 10.0, 23.14], [2.44, 2.6, 23.3], [-4.98, 7.89, 23.55], [-4.82, 6.71, 23.7], [5.18, 5.58, 23.9], [-2.35, 10.95, 24.35], [1.65, 3.47, 24.53], [-0.73, 2.68, 6.92], [-2.22, 2.33, 7.42], [4.3, 7.8, 7.35], [4.55, 6.6, 7.38], [-0.15, 5.42, 7.41], [-0.02, 3.79, 7.94], [-3.17, 3.5, 8.22], [-0.74, 3.74, 9.56], [-2.42, 4.1, 9.67], [-2.69, 5.76, 9.86], [7.04, 6.93, 10.16], [-0.23, 1.13, 10.44], [0.0, 2.79, 10.78], [-3.16, 3.19, 10.94], [-0.74, 3.17, 12.29], [-2.41, 2.82, 12.45], [4.56, 8.16, 12.83], [4.59, 6.97, 12.97], [-0.27, 5.77, 13.11], [0.01, 4.15, 13.5], [-3.15, 3.8, 13.65], [-0.74, 3.8, 15.02], [-2.41, 4.15, 15.17], [-2.69, 5.77, 15.56], [7.01, 6.97, 15.7], [-0.27, 1.2, 15.84], [0.01, 2.82, 16.22], [-3.15, 3.17, 16.38], [-0.74, 3.17, 17.74], [-2.41, 2.82, 17.89], [4.56, 8.16, 18.28], [4.59, 6.97, 18.42], [-0.27, 5.77, 18.56], [0.01, 4.15, 18.95], [-3.15, 3.8, 19.1], [-0.73, 3.79, 20.46], [-2.42, 4.11, 20.63], [-2.69, 5.72, 21.06], [7.01, 6.9, 21.03], [-0.25, 1.13, 20.98], [0.0, 2.69, 21.57], [-3.17, 3.09, 21.8], [-0.77, 2.89, 23.1], [-2.45, 2.57, 23.28], [4.55, 7.84, 23.36], [4.85, 6.71, 23.63], [-0.29, 5.52, 23.94], [0.01, 3.89, 24.24], [-3.18, 3.29, 24.66], [3.33, 6.82, 53.53], [-3.87, 6.92, 53.53], [-2.42, 6.93, 52.37], [1.36, 4.9, 52.7], [1.39, 1.87, 52.71], [1.35, 11.88, 52.75], [1.34, 8.82, 52.72], [4.86, 6.9, 52.44], [-5.71, 6.86, 52.53], [1.53, 6.85, 52.51], [-1.05, 10.36, 52.06], [-1.03, 3.39, 52.08], [6.8, 6.9, 52.32], [-0.5, 6.87, 52.28], [0.78, 3.37, 51.72], [4.42, 5.33, 51.38], [4.34, 8.5, 51.5], [-2.87, 5.35, 51.4], [-2.89, 8.47, 51.34], [0.77, 10.35, 51.76], [-2.84, 3.43, 51.09], [-2.83, 10.4, 51.01], [-5.16, 6.8, 50.66], [2.11, 6.91, 50.63], [2.44, 10.39, 50.56], [2.44, 3.43, 50.51], [-7.12, 7.0, 50.17], [0.19, 6.71, 50.14], [4.03, 6.96, 49.99], [0.19, 1.92, 50.04], [0.19, 4.84, 50.02], [0.21, 8.98, 49.98], [0.18, 11.74, 49.98], [-3.3, 6.9, 49.82], [-1.97, 3.4, 49.38], [-2.03, 10.35, 49.2], [-1.56, 6.92, 49.01], [5.68, 6.84, 49.0], [3.33, 10.29, 48.73], [3.31, 3.62, 48.69], [-0.11, 10.34, 48.71], [3.32, 8.33, 48.59], [3.32, 5.55, 48.61], [-3.98, 8.41, 48.58], [-3.94, 5.38, 48.52], [-0.27, 3.38, 48.35], [0.9, 6.88, 48.15], [-6.39, 6.86, 48.13], [1.54, 3.4, 47.73], [1.51, 10.39, 47.68], [-4.56, 6.93, 47.4], [-0.89, 4.95, 47.22], [-0.88, 1.83, 47.21], [-0.9, 11.74, 47.2], [-0.9, 8.93, 47.18], [2.55, 6.94, 47.08], [6.32, 6.68, 47.06], [-0.93, 7.02, 47.02], [-3.3, 10.38, 46.7], [-3.32, 3.38, 46.66], [4.44, 6.9, 46.5], [-2.87, 6.89, 46.34], [-1.51, 3.37, 46.04], [2.17, 5.35, 45.85], [2.15, 8.46, 45.82], [-5.08, 5.52, 45.8], [-5.1, 8.35, 45.79], [-1.68, 10.35, 45.68], [2.11, 10.58, 45.68], [2.1, 3.3, 45.65], [7.18, 6.87, 45.27], [-0.13, 6.86, 45.1], [0.23, 10.39, 45.14], [0.15, 3.42, 44.95], [5.24, 7.01, 44.57], [-2.02, 6.69, 44.55], [1.77, 6.92, 44.55], [5.18, 8.92, 44.43], [-2.08, 4.78, 44.43], [-2.07, 8.8, 44.4], [5.16, 4.95, 44.38], [-5.65, 6.93, 44.19], [2.96, 10.37, 43.88], [2.9, 3.39, 43.73], [-3.84, 6.9, 43.56], [3.39, 6.88, 43.53], [1.01, 10.25, 43.2], [1.02, 3.62, 43.17], [-2.46, 10.34, 43.15], [0.98, 8.34, 43.05], [0.99, 5.52, 43.03], [0.96, 1.5, 43.02], [0.96, 12.32, 43.0], [-2.61, 3.37, 42.83], [-1.43, 6.87, 42.55], [5.8, 6.89, 42.5], [-0.79, 3.4, 42.19], [-0.82, 10.39, 42.14], [-6.89, 6.93, 41.86], [-3.22, 4.95, 41.68], [4.05, 8.8, 41.67], [4.02, 4.77, 41.66], [-3.22, 8.93, 41.64], [0.22, 6.94, 41.54], [3.99, 6.68, 41.52], [-3.25, 7.02, 41.49], [1.62, 3.41, 41.16], [1.6, 10.35, 41.12], [2.11, 6.9, 40.96], [-5.2, 6.89, 40.81], [3.41, 10.34, 40.5], [-0.16, 5.35, 40.31], [-0.18, 8.46, 40.28], [-0.16, 12.49, 40.26], [-0.18, 1.38, 40.25], [3.24, 3.38, 40.14], [-0.22, 10.58, 40.14], [-0.23, 3.3, 40.11], [4.85, 6.87, 39.73], [-2.46, 6.86, 39.56], [-2.1, 10.39, 39.6], [-2.18, 3.42, 39.41], [2.91, 7.01, 39.03], [-4.35, 6.69, 39.01], [-0.56, 6.92, 39.01], [2.86, 8.92, 38.89], [-4.41, 4.78, 38.89], [-4.4, 8.8, 38.86], [2.84, 4.95, 38.84], [6.52, 6.93, 38.65], [0.63, 10.37, 38.34], [0.57, 3.39, 38.19], [-6.17, 6.9, 38.03], [1.06, 6.88, 37.99], [-1.32, 10.25, 37.66], [-1.31, 3.62, 37.63], [2.46, 3.37, 37.61], [-1.35, 8.34, 37.51], [-1.34, 5.52, 37.49], [-1.36, 1.5, 37.48], [-1.36, 12.32, 37.46], [2.31, 10.34, 37.29], [-3.76, 6.87, 37.01], [3.47, 6.89, 36.96], [-3.12, 3.4, 36.66], [-3.14, 10.39, 36.6], [5.29, 6.93, 36.32], [1.7, 11.92, 36.15], [1.72, 8.8, 36.13], [1.69, 4.77, 36.12], [1.7, 1.96, 36.1], [-2.11, 6.94, 36.0], [1.66, 6.68, 35.98], [-5.58, 7.02, 35.95], [-0.71, 3.41, 35.62], [-0.73, 10.35, 35.58], [-0.22, 6.9, 35.42], [6.98, 6.89, 35.27], [1.08, 10.34, 34.96], [-2.49, 5.35, 34.77], [-2.51, 8.46, 34.74], [4.77, 5.52, 34.72], [4.75, 8.35, 34.72], [0.92, 3.38, 34.6], [-2.55, 10.58, 34.6], [-2.56, 3.3, 34.57], [2.53, 6.87, 34.19], [-4.79, 6.86, 34.02], [2.82, 3.42, 34.06], [2.75, 10.39, 33.87], [0.58, 7.01, 33.49], [-6.68, 6.69, 33.47], [-2.89, 6.92, 33.47], [0.53, 8.92, 33.35], [0.51, 11.75, 33.35], [0.52, 1.83, 33.32], [0.51, 4.95, 33.3], [4.2, 6.93, 33.11], [-1.7, 10.37, 32.8], [-1.76, 3.39, 32.65], [6.0, 6.9, 32.49], [-1.27, 6.88, 32.45], [-3.65, 10.25, 32.12], [-3.64, 3.62, 32.09], [0.13, 3.37, 32.07], [-3.68, 8.34, 31.97], [-3.66, 5.52, 31.95], [3.56, 8.47, 31.94], [3.56, 5.35, 31.92], [-0.02, 10.34, 31.75], [-6.08, 6.88, 31.44], [1.12, 6.9, 31.41], [1.82, 10.39, 31.09], [1.8, 3.35, 31.05], [2.98, 6.92, 30.79], [-0.61, 11.9, 30.67], [-0.58, 8.86, 30.6], [-0.58, 4.77, 30.55], [-0.65, 1.93, 30.63], [-4.42, 6.91, 30.45], [-0.65, 6.66, 30.45], [6.52, 6.98, 30.44], [-2.97, 3.45, 30.17], [-2.97, 10.45, 30.12], [-2.44, 6.78, 29.84], [4.59, 6.81, 29.68], [-1.15, 10.36, 29.22], [-4.81, 5.5, 29.26], [-4.78, 8.24, 29.22], [2.32, 5.53, 29.2], [2.43, 8.34, 29.17], [-1.33, 3.28, 29.04], [2.47, 3.64, 29.08], [2.66, 10.22, 29.05], [-0.06, 6.9, 28.64], [-7.09, 6.85, 28.69], [0.58, 3.28, 28.48], [0.69, 10.46, 28.53], [-1.93, 6.94, 27.6], [5.46, 6.7, 27.94], [-5.56, 6.78, 27.47], [-2.02, 8.75, 28.28], [-1.71, 11.77, 27.6], [-1.76, 1.69, 27.51], [-1.76, 4.91, 27.8], [1.83, 6.92, 27.52], [3.33, 3.34, 27.24], [2.87, 10.52, 27.13], [3.6, 6.84, 27.11], [-3.72, 6.6, 27.1], [1.42, 3.37, 26.6], [0.84, 10.37, 26.35], [-2.43, 3.37, 26.67], [1.29, 1.38, 26.59], [0.94, 12.36, 26.49], [1.22, 8.46, 26.55], [1.24, 5.4, 26.67], [-1.97, 9.81, 26.51], [-1.64, 7.85, 26.01], [-0.59, 3.54, 25.75]], "largest_force_eV_per_A": 0.223}, "notes_on_the_results": {"warnings": ["Alone, the slab of NbO₂ has states deep in its gap, as a face that isn't fully reconstructed does. Its bare levels, the dipole and the work may therefore be far from a real surface's, and so may the line-up where the crystals hardly bond.", "The joined cell has next to no gap in r²SCAN, so the offsets depend on how the states there are filled.", "The joined cell has rearranged, moving an atom of O in NbO₂ by 2.8 Å, and another search could end elsewhere."]}, "run_times": ["structure search with the learned potential PET-MAD and D3 (387 atoms): 2,107 s on 16 vCPUs (AMD EPYC).", "r²SCAN+rVV10 potentials and edges of a bulk crystal in our DFT code, 2 runs (14 to 48 atoms): 5 to 22 s each on 16 vCPUs (AMD EPYC).", "HSE06 band edges of a bulk crystal in our DFT code (14 atoms): 16 s on 16 vCPUs (AMD EPYC).", "HSE06 band edges of a bulk crystal in our DFT code (48 atoms): 22 s on 60 vCPUs (AMD EPYC).", "r²SCAN+rVV10 relaxation of a slab in our DFT code, 3 runs (147 to 387 atoms): 89 to 3,049 s each on 16 vCPUs (AMD EPYC).", "r²SCAN+rVV10 single point of a slab in our DFT code, 3 runs (147 to 387 atoms): 32 to 976 s each on 16 vCPUs (AMD EPYC, Intel Xeon)."]}